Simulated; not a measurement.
{"material": "LiIr", "structure_type": "space group P-6m2", "space_group": "P-6m2 (187)", "method": "Plane-wave PAW DFT, on a perfect, fully ordered crystal. r²SCAN, PBEsol and RPBE each relaxed it at 0 K within its space group, and searched its primitive cell for a lower electronic or magnetic state. Each keeps its own lattice. The main method is r²SCAN, whose lattice and moments any further method takes, with no such search. Spin–orbit coupling is left out unless it's named. The values are thermal means at 295 K over the interpolated bands' Fermi surface, of both spins. ρλ is the resistivity times the mean free path if every state has the same path, and at equal specularity and reflection a lower one usually means that walls and grain boundaries cost less. Its mean is that of the mean conductivity. The ballistic conductance is per area of the named plane. Sheets are counted in the double-zone scheme where the space group sticks bands together. These values have no lab check of their own.", "conventional_cell_by_method": {"r²SCAN": {"a_A": 2.6487, "c_A": 4.3648}, "PBEsol": {"a_A": 2.637, "c_A": 4.3625}, "RPBE": {"a_A": 2.6804, "c_A": 4.4412}}, "primitive_cell_in_r²SCAN": {"vectors_A": [[2.6487, 0.0, 0.0], [-1.3244, 2.2939, 0.0], [0.0, 0.0, 4.3648]], "fractional_sites": [["Li", 0.0, 0.0, 0.0], ["Ir", 0.3333, 0.6667, 0.5]]}, "by_method": {"r²SCAN": {"rho_lambda_1e-16_ohm_m2": {"along a": 5.35, "along c": 963.0, "mean": 8.0}, "ballistic_conductance_1e15_S_m2": {"(0001)": 0.072, "(10-10)": 1.16, "(11-20)": 1.22, "(10-11)": 1.02, "mean over all planes": 0.937}, "area_of_both_spins_per_A2": 38.2, "mean_speed_1e5_m_s": 8.45, "states_per_eV_and_atom": 0.573}, "PBEsol": {"rho_lambda_1e-16_ohm_m2": {"along a": 5.3, "along c": 888.0, "mean": 7.92}, "ballistic_conductance_1e15_S_m2": {"(0001)": 0.075, "(10-10)": 1.17, "(11-20)": 1.23, "(10-11)": 1.04, "mean over all planes": 0.947}, "area_of_both_spins_per_A2": 38.6, "mean_speed_1e5_m_s": 8.17, "states_per_eV_and_atom": 0.587}, "RPBE": {"rho_lambda_1e-16_ohm_m2": {"along a": 5.48, "along c": 943.0, "mean": 8.2}, "ballistic_conductance_1e15_S_m2": {"(0001)": 0.0712, "(10-10)": 1.13, "(11-20)": 1.19, "(10-11)": 1.0, "mean over all planes": 0.915}, "area_of_both_spins_per_A2": 37.3, "mean_speed_1e5_m_s": 7.87, "states_per_eV_and_atom": 0.635}, "r²SCAN with spin–orbit coupling": {"rho_lambda_1e-16_ohm_m2": {"along a": 6.76, "along c": 382.0, "mean": 10.1}, "ballistic_conductance_1e15_S_m2": {"(0001)": 0.0984, "(10-10)": 0.935, "(11-20)": 0.953, "(10-11)": 0.829, "mean over all planes": 0.746}, "area_of_both_spins_per_A2": 30.4, "mean_speed_1e5_m_s": 6.46, "states_per_eV_and_atom": 0.675}, "LAK": {"rho_lambda_1e-16_ohm_m2": {"along a": 5.45, "along c": 935.0, "mean": 8.15}, "ballistic_conductance_1e15_S_m2": {"(0001)": 0.0728, "(10-10)": 1.14, "(11-20)": 1.19, "(10-11)": 1.01, "mean over all planes": 0.92}, "area_of_both_spins_per_A2": 37.5, "mean_speed_1e5_m_s": 8.27, "states_per_eV_and_atom": 0.565}, "TASK": {"rho_lambda_1e-16_ohm_m2": {"along a": 5.36, "along c": 1220.0, "mean": 8.02}, "ballistic_conductance_1e15_S_m2": {"(0001)": 0.0641, "(10-10)": 1.15, "(11-20)": 1.21, "(10-11)": 1.02, "mean over all planes": 0.935}, "area_of_both_spins_per_A2": 38.1, "mean_speed_1e5_m_s": 9.04, "states_per_eV_and_atom": 0.541}, "HSE06": {"rho_lambda_1e-16_ohm_m2": {"along a": 5.43, "along c": 1220.0, "mean": 8.13}, "ballistic_conductance_1e15_S_m2": {"(0001)": 0.0629, "(10-10)": 1.13, "(11-20)": 1.2, "(10-11)": 1.01, "mean over all planes": 0.922}, "area_of_both_spins_per_A2": 37.6, "mean_speed_1e5_m_s": 9.78, "states_per_eV_and_atom": 0.435}}, "mean_rho_lambda": {"range_across_methods_as_percent_of_their_mean": 26.0, "over_copper's_in_the_same_functional": {"r²SCAN": 1.22, "PBEsol": 1.21, "RPBE": 1.18, "r²SCAN with spin–orbit coupling": 1.53, "LAK": 1.24, "TASK": 1.22, "HSE06": 1.24}}, "sheets_in_r²SCAN_at_0_K_with_at_least_1_percent_of_the_area": [{"copies": 1, "form": "open", "percent_of_the_area": 36.0, "mean_speed_1e5_m_s": 10.5}, {"copies": 1, "form": "open", "percent_of_the_area": 31.0, "mean_speed_1e5_m_s": 2.62}, {"copies": 3, "form": "open", "percent_of_the_area": 34.0, "mean_speed_1e5_m_s": 11.6}], "percent_of_the_projected_states_within_0.1_eV_of_the_Fermi_level_in_r²SCAN": {"Li s": 3, "Li p": 1, "Ir s": 2, "Ir p": 3, "Ir d": 90}, "run_times": ["r²SCAN relaxation of the crystal, with a search for lower electronic states, in the DFT code (2 atoms): 31 s on 32 vCPUs (AMD EPYC).", "PBEsol relaxation of the crystal, with a search for lower electronic states, in the DFT code (2 atoms): 56 s on 32 vCPUs (Intel Xeon).", "RPBE relaxation of the crystal, with a search for lower electronic states, in the DFT code (2 atoms): 16 s on 32 vCPUs (AMD EPYC).", "r²SCAN Fermi surface, in the DFT code (2 atoms): 18 s on 16 vCPUs (Intel Xeon 6975P-C).", "PBEsol Fermi surface, in the DFT code (2 atoms): 8 s on 16 vCPUs (AMD EPYC).", "RPBE Fermi surface, in the DFT code (2 atoms): 7 s on 16 vCPUs (Intel Xeon).", "r²SCAN with spin–orbit coupling Fermi surface, in the DFT code (2 atoms): 46 s on 16 vCPUs (Intel Xeon).", "LAK Fermi surface, in the DFT code (2 atoms): 40 s on 16 vCPUs (Intel Xeon).", "TASK Fermi surface, in the DFT code (2 atoms): 15 s on 16 vCPUs (Intel Xeon).", "HSE06 Fermi surface, in the DFT code (2 atoms): 13 s on 16 vCPUs (Intel Xeon)."]}